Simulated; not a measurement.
{"material": "Fd-3m TiW(110) [bcc (110)] on Pnma CaTiO₃(001)", "family": "metals on semiconductors and insulators", "design": {"substrate": "CaTiO3", "film": "TiW", "fit": 1}, "method": "One abrupt interface between two stoichiometric slabs in vacuum, at 0 K, with the film strained to the substrate. Indices are on the axes of each space group's standard setting. Each crystal was relaxed beforehand in r²SCAN+rVV10 in VASP. The learned potential PET-MAD ranked its faces and endings, and with D3 chose the arrangement, and but for magnetic metals and some other magnets set the film's thinning and inner displacements and each slab's far face, which DFT holds as they are. r²SCAN+rVV10 in our DFT code (PAW, 480 eV, dipole correction) relaxed up to 6 Å on each side of the interface, and the same atoms of each slab alone, for up to three pairs of endings. The values are those of the pair with the highest work of separation less the cost of its two cuts, which is the potential's less what the bare slabs gain in DFT. Band edges are those of the unstrained bulk crystals in HSE06, plus any spin–orbit shift from r²SCAN in VASP, lined up by the atoms' potentials in each slab's middle, and followed to the interface along any field there.", "check_against_measurements": {"summary": "The barriers were compared with published measurements on 249 pairs, whatever face was measured and with a pair's two barriers related by its measured gap, and were 0.45 eV off for electrons and 0.53 for holes (root mean square), with the largest misses on wide gaps. Their differences between two substrates under one metal beat predicting none, though for electrons only narrowly without the gaps of over 5 eV, but those between two metals on one substrate didn't: they were 0.44 eV off against 0.38, though 70% of those measured at 0.2 eV or more had the right sign. The works were compared with those of 62 pairs, mostly from liquid drops on ceramics or glass and then raised by 28% (the median by which the solid metals' calculated surface energies exceed their liquids' measured surface tensions), and were 0.76 J/m² too high on average, most of all on nitrides, SiC and diamond, and their differences were worse than predicting none (1.04 against 0.54 J/m²). The dipole is unchecked. Where two metals' barriers were calculated to differ by 0.65 eV or more, the measured difference was typically a third of that, so a ranking of metals is the calculation's, and may not hold in real contacts. The 25 electron barriers that were calculated at 0.6 eV or less, with 1.5 eV or more for holes, were 0.5 eV too low on average. About a fifth of the library was added after this comparison: most of its magnets, ordered alloys and semimetals, every crystal of over 24 atoms, and those with Pr, Nd or a noble gas. Eleven electron barriers with those metals, seven of them Cr's, were then 0.77 eV off, or 0.43 without Cr on BN, which was 2.2 eV too low. Three more were stopped unfinished.", "properties": {"electron barrier": {"bar": "missed, with an error in a change of substrate of 0.63 eV, against a bar of 0.40 and 1.31 for predicting no change", "least_change_taken_as_resolved": "0.65 eV"}, "hole barrier": {"bar": "missed, with an error in a change of substrate of 0.80 eV, against a bar of 0.40 and 1.71 for predicting no change", "least_change_taken_as_resolved": "0.8 eV"}}, "failed": {"a barrier's change between two metals on one substrate": "an error of 0.44 eV, against a bar of 0.40 and 0.38 for predicting no change", "work of separation": "an error in a change of 1.04 J/m², against a bar of 0.45 and 0.54 for predicting no change"}}, "known_limit": "Against measurements of liquid metals on crystals with a gap, this method's works of separation did worse than predicting no change. They are those of ideal, clean faces, and can be many times the measured ones, above all on diamond, SiC and nitrides.", "warnings": ["TiW is a small ordered cell, which stands for a crystal whose mixed atoms are usually disordered.", "Nothing tests how far the two crystals would react in time, or whether this interface could be grown. Other faces, endings or oxygen contents can give very different values."], "caution": "Some of these results are doubtful; see the notes after them.", "substrate": {"formula": "CaTiO3", "space_group": "Pnma", "lattice_lengths_A": [5.444, 7.62, 5.363], "face": "(001)", "cells_in_the_ending": 1, "outer_planes_before_relaxing": "O₂, O at 0.7 Å, Ca₂Ti₂ at 1.1 Å, O at 1.5 Å", "on_the_relaxed_bare_face": "each element's outermost atom lies at a depth of 0.0 Å for O, 0.7 Å for Ca and 0.9 Å for Ti", "hse06_gap_eV": 3.93, "r2scan_rvv10_gap_without_spin_orbit_coupling_eV": 2.82, "spin_orbit_coupling_included": false, "bare_ionisation_energy_eV": 7.32, "bare_electron_affinity_eV": 3.4}, "film": {"formula": "TiW", "space_group": "Fd-3m", "lattice_lengths_A": [6.341, 6.341, 6.341], "face": "(110)", "cells_in_the_ending": 1, "outer_planes_before_relaxing": "Ti₂W₂, Ti₂W₂ at 2.2 Å", "on_the_relaxed_bare_face": "each element's outermost atom lies at a depth of 0.0 Å for Ti and 0.2 Å for W", "note": "The lattice lengths are the unstrained crystal's, and the bare levels the strained film's.", "bare_work_function_eV": 4.66}, "fit": "3 cells of TiW(110) on 2 of CaTiO₃(001), with [1-1-2] along [010], in 83.0 Å² and 212 atoms; the film is strained by −0.9% and −1.9% in the plane and +1.6% along its normal", "values": {"electron_barrier_eV": 0.21, "hole_barrier_eV": 3.71, "work_of_separation_J_per_m2": 2.26, "shortest_distance_across_A": 1.97, "interface_dipole_eV": 1.05}, "standard_errors": {"electron_barrier_eV": 0.2, "hole_barrier_eV": 0.2, "interface_dipole_eV": 0.2}, "definitions": {"electron_barrier_eV": "The substrate's conduction edge less the Fermi level.", "hole_barrier_eV": "The Fermi level less the substrate's valence edge.", "work_of_separation_J_per_m2": "The energy to part the interface into two relaxed slabs, with the film still strained.", "shortest_distance_across_A": "The shortest distance between an atom of the substrate and one of the film.", "interface_dipole_eV": "How far joining raises the film's levels against the substrate's, from where a common vacuum level puts them.", "standard_errors": "Rough allowances for tied endings, a field in a slab, charge in r²SCAN's bands or a semimetal's gap on the k-mesh. They aren't statistical, and leave out the method's own error."}, "search": ["the learned potential PET-MAD, with D3's dispersion, relaxed 32 placings, and has a work of separation of 2.52 J/m² for this one", "CaTiO₃ ends, before relaxing and in one cell of its face, in O₂, O at 0.7 Å, Ca₂Ti₂ at 1.1 Å, O at 1.5 Å", "TiW ends, before relaxing and in one cell of its face, in Ti₂W₂, Ti₂W₂ at 2.2 Å", "TiW's indices are on its ordered cell's axes, and its (110) is the (110) face of its parent bcc"], "other_endings": [], "bonding": "shortest distance across 1.97 Å (Ti–O, the film's atom first); contacts within 1.17 times their covalent radii and 0.7 Å of both atoms' shortest: Ti–O 9.6 per nm² at 1.97–2.25 Å, W–O 9.6 per nm² at 2.11–2.63 Å, Ti–Ti 2.4 per nm² at 2.66–2.73 Å, W–Ti 2.4 per nm² at 2.72–2.78 Å, Ti–Ca 1.2 per nm² at 3.25 Å, W–Ca 1.2 per nm² at 3.30 Å", "structure": {"cell_A": [[0.0, 7.62, 0.0], [-10.888, 0.0, 0.0], [0.0, 0.0, 44.8]], "symbols": "O O O Ca Ti Ti Ca O O O O O O Ca Ti Ti Ca O O O O O O Ca Ti Ti Ca O O O O O O Ca Ti Ti Ca O O O O O O Ca Ti Ti Ca O O O O O O Ca Ti Ti Ca O O O O O O Ca Ti Ti Ca O O O O O O Ca Ti Ti Ca O O O O O O Ca Ti Ti Ca O O O O O O Ca Ti Ti Ca O O O O O O Ca Ti Ti Ca O O O O O O Ca Ti Ti Ca O O O O O O Ca Ti Ti Ca O O O O O O Ca Ti Ti Ca O O O Ti Ti W W Ti Ti W W Ti Ti W W Ti Ti W W Ti Ti W W Ti Ti W W Ti Ti W W Ti Ti W W Ti Ti W W Ti Ti W W Ti Ti W W Ti Ti W W Ti Ti W W Ti Ti W W Ti Ti W W Ti Ti W W Ti Ti W W Ti Ti W W", "substrate_atoms": 140, "positions_from_the_learned_potential_A": [[-3.67, 3.75, 6.91], [-3.67, 0.07, 6.91], [-5.63, 5.72, 7.39], [-2.52, 1.91, 7.82], [-5.16, 7.57, 7.84], [-5.16, 3.86, 7.84], [-2.56, 5.72, 7.61], [-0.17, 1.91, 7.85], [-1.64, 4.02, 8.92], [-1.63, 7.42, 8.92], [-4.39, 4.06, 9.47], [-4.39, 7.37, 9.46], [-2.87, 1.9, 10.1], [-0.21, 5.72, 10.49], [-2.65, 0.01, 10.47], [-2.65, 3.81, 10.47], [-5.2, 1.91, 10.55], [-2.61, 5.72, 10.89], [-1.15, 3.5, 11.62], [-1.15, 0.31, 11.62], [-3.86, 3.51, 12.06], [-3.86, 0.3, 12.06], [-5.34, 5.72, 12.77], [-2.5, 1.9, 13.14], [-5.44, 0.0, 13.18], [-5.44, 3.81, 13.18], [-2.95, 5.72, 13.22], [-0.1, 1.9, 13.59], [-1.58, 4.11, 14.3], [-1.58, 7.32, 14.3], [-4.3, 4.11, 14.74], [-4.3, 7.32, 14.74], [-2.82, 1.9, 15.45], [-0.22, 5.72, 15.82], [-2.72, 0.0, 15.86], [-2.72, 3.81, 15.86], [-5.22, 1.9, 15.91], [-2.62, 5.72, 16.27], [-1.14, 3.51, 16.98], [-1.14, 0.3, 16.98], [-3.86, 3.51, 17.42], [-3.86, 0.3, 17.42], [-5.34, 5.72, 18.13], [-2.5, 1.9, 18.5], [-5.44, 0.0, 18.54], [-5.44, 3.81, 18.54], [-2.95, 5.72, 18.59], [-0.1, 1.9, 18.95], [-1.59, 4.08, 19.7], [-1.6, 7.34, 19.67], [-4.34, 4.1, 20.15], [-4.34, 7.32, 20.14], [-2.89, 1.9, 20.86], [-0.24, 5.7, 21.13], [-2.73, 0.0, 21.17], [-2.73, 3.8, 21.22], [-5.27, 1.92, 21.22], [-2.62, 5.71, 21.58], [-1.2, 3.46, 22.41], [-1.19, 0.34, 22.36], [-3.89, 3.53, 22.91], [-3.86, 0.27, 22.87], [-5.34, 5.73, 23.6], [-2.44, 1.88, 23.72], [-5.38, 7.6, 23.9], [-5.43, 3.85, 23.96], [-2.82, 5.72, 23.78], [-0.24, 1.85, 24.65], [-1.82, 4.03, 25.12], [-1.52, 7.27, 25.16], [-9.12, 3.75, 6.91], [-9.12, 0.07, 6.91], [-0.18, 5.72, 7.39], [-7.96, 1.91, 7.82], [-10.6, 7.57, 7.84], [-10.6, 3.86, 7.84], [-8.0, 5.72, 7.61], [-5.61, 1.91, 7.85], [-7.08, 4.02, 8.92], [-7.08, 7.42, 8.92], [-9.84, 4.06, 9.47], [-9.84, 7.37, 9.46], [-8.32, 1.9, 10.1], [-5.65, 5.72, 10.49], [-8.09, 0.01, 10.47], [-8.09, 3.81, 10.47], [-10.64, 1.91, 10.55], [-8.05, 5.72, 10.89], [-6.59, 3.5, 11.62], [-6.59, 0.31, 11.62], [-9.31, 3.51, 12.06], [-9.31, 0.3, 12.06], [-10.79, 5.72, 12.77], [-7.94, 1.9, 13.14], [0.0, 0.0, 13.18], [0.0, 3.81, 13.18], [-8.39, 5.72, 13.22], [-5.54, 1.9, 13.59], [-7.02, 4.11, 14.3], [-7.02, 7.32, 14.3], [-9.75, 4.11, 14.74], [-9.75, 7.32, 14.74], [-8.27, 1.9, 15.45], [-5.67, 5.72, 15.82], [-8.17, 0.0, 15.86], [-8.17, 3.81, 15.86], [-10.66, 1.9, 15.91], [-8.07, 5.72, 16.27], [-6.59, 3.51, 16.98], [-6.59, 0.3, 16.98], [-9.31, 3.51, 17.42], [-9.31, 0.3, 17.42], [-10.79, 5.72, 18.13], [-7.94, 1.9, 18.5], [0.0, 0.0, 18.54], [0.0, 3.81, 18.54], [-8.39, 5.72, 18.59], [-5.54, 1.9, 18.95], [-7.03, 4.09, 19.69], [-7.03, 7.34, 19.69], [-9.77, 4.1, 20.13], [-9.77, 7.33, 20.14], [-8.3, 1.91, 20.87], [-5.67, 5.71, 21.18], [-8.16, 0.01, 21.19], [-8.16, 3.82, 21.21], [-10.69, 1.93, 21.21], [-8.06, 5.72, 21.58], [-6.63, 3.5, 22.41], [-6.63, 0.33, 22.42], [-9.35, 3.53, 22.86], [-9.3, 0.28, 22.85], [-10.83, 5.7, 23.48], [-7.92, 1.94, 23.72], [-10.86, 7.58, 23.82], [-10.86, 3.83, 23.94], [-8.38, 5.73, 23.78], [-5.68, 1.93, 24.68], [-7.29, 4.12, 25.1], [-7.01, 7.35, 25.23], [-7.97, 4.42, 37.88], [-10.72, 4.39, 37.89], [-1.63, 1.86, 37.7], [-9.8, 1.86, 37.69], [-0.73, 3.14, 35.56], [-10.71, 0.59, 35.56], [-8.89, 3.15, 35.6], [-9.81, 5.67, 35.6], [-7.99, 4.41, 33.32], [-10.71, 4.41, 33.32], [-1.64, 1.87, 33.32], [-9.8, 1.87, 33.32], [-0.73, 3.13, 31.02], [-10.71, 0.62, 31.04], [-8.9, 3.13, 31.04], [-9.8, 5.69, 31.06], [-7.98, 4.41, 28.76], [-10.72, 4.41, 28.79], [-1.64, 1.86, 28.75], [-9.81, 1.88, 28.74], [-0.6, 3.04, 26.45], [-10.87, 0.55, 26.4], [-8.81, 3.3, 26.54], [-9.83, 5.71, 26.72], [-0.72, 6.96, 37.88], [-3.46, 6.93, 37.89], [-5.26, 4.4, 37.7], [-2.54, 4.4, 37.69], [-4.36, 5.68, 35.56], [-3.45, 3.13, 35.56], [-1.63, 5.69, 35.6], [-2.55, 0.59, 35.6], [-0.73, 6.95, 33.32], [-3.45, 6.95, 33.32], [-5.27, 4.41, 33.32], [-2.55, 4.41, 33.32], [-4.37, 5.68, 31.05], [-3.45, 3.14, 31.03], [-1.64, 5.67, 31.06], [-2.54, 0.6, 31.05], [-0.74, 6.96, 28.84], [-3.46, 6.94, 28.81], [-5.26, 4.41, 28.78], [-2.55, 4.38, 28.78], [-4.39, 5.65, 26.65], [-3.31, 3.22, 26.43], [-1.61, 5.63, 26.58], [-2.7, 0.56, 26.66], [-4.35, 1.88, 37.88], [-7.09, 1.85, 37.89], [-8.89, 6.94, 37.7], [-6.17, 6.94, 37.69], [-7.99, 0.6, 35.56], [-7.08, 5.67, 35.56], [-5.26, 0.61, 35.6], [-6.18, 3.13, 35.6], [-4.36, 1.87, 33.32], [-7.08, 1.87, 33.32], [-8.9, 6.95, 33.32], [-6.17, 6.95, 33.32], [-7.99, 0.6, 31.03], [-7.08, 5.68, 31.04], [-5.28, 0.59, 31.04], [-6.17, 3.14, 31.03], [-4.35, 1.87, 28.75], [-7.07, 1.88, 28.74], [-8.9, 6.97, 28.8], [-6.19, 6.94, 28.78], [-8.16, 0.61, 26.57], [-7.04, 5.72, 26.44], [-5.26, 0.62, 26.49], [-6.09, 3.13, 26.53]], "relaxed_positions_A": [[-3.67, 3.75, 6.91], [-3.67, 0.07, 6.91], [-5.63, 5.72, 7.39], [-2.52, 1.91, 7.82], [-5.16, 7.57, 7.84], [-5.16, 3.86, 7.84], [-2.56, 5.72, 7.61], [-0.17, 1.91, 7.85], [-1.64, 4.02, 8.92], [-1.63, 7.42, 8.92], [-4.39, 4.06, 9.47], [-4.39, 7.37, 9.46], [-2.87, 1.9, 10.1], [-0.21, 5.72, 10.49], [-2.65, 0.01, 10.47], [-2.65, 3.81, 10.47], [-5.2, 1.91, 10.55], [-2.61, 5.72, 10.89], [-1.15, 3.5, 11.62], [-1.15, 0.31, 11.62], [-3.86, 3.51, 12.06], [-3.86, 0.3, 12.06], [-5.34, 5.72, 12.77], [-2.5, 1.9, 13.14], [-5.44, 0.0, 13.18], [-5.44, 3.81, 13.18], [-2.95, 5.72, 13.22], [-0.1, 1.9, 13.59], [-1.58, 4.11, 14.3], [-1.58, 7.32, 14.3], [-4.3, 4.11, 14.74], [-4.3, 7.32, 14.74], [-2.82, 1.9, 15.45], [-0.22, 5.72, 15.82], [-2.72, 0.0, 15.86], [-2.72, 3.81, 15.86], [-5.22, 1.9, 15.91], [-2.62, 5.72, 16.27], [-1.14, 3.51, 16.98], [-1.14, 0.3, 16.98], [-3.86, 3.51, 17.42], [-3.86, 0.3, 17.42], [-5.34, 5.72, 18.13], [-2.5, 1.9, 18.5], [-5.44, 0.0, 18.54], [-5.44, 3.81, 18.54], [-2.95, 5.72, 18.59], [-0.1, 1.9, 18.95], [-1.6, 4.09, 19.69], [-1.6, 7.33, 19.68], [-4.34, 4.11, 20.17], [-4.34, 7.32, 20.15], [-2.88, 1.91, 20.86], [-0.26, 5.71, 21.13], [-2.75, -0.0, 21.19], [-2.74, 3.8, 21.2], [-5.26, 1.9, 21.23], [-2.62, 5.71, 21.61], [-1.19, 3.45, 22.42], [-1.18, 0.35, 22.37], [-3.89, 3.51, 22.94], [-3.87, 0.27, 22.88], [-5.27, 5.72, 23.71], [-2.44, 1.85, 23.74], [-5.41, 7.61, 23.95], [-5.44, 3.82, 23.94], [-2.83, 5.73, 23.81], [-0.18, 1.91, 24.63], [-1.81, 4.03, 25.15], [-1.51, 7.33, 25.15], [-9.12, 3.75, 6.91], [-9.12, 0.07, 6.91], [-0.18, 5.72, 7.39], [-7.96, 1.91, 7.82], [-10.6, 7.57, 7.84], [-10.6, 3.86, 7.84], [-8.0, 5.72, 7.61], [-5.61, 1.91, 7.85], [-7.08, 4.02, 8.92], [-7.08, 7.42, 8.92], [-9.84, 4.06, 9.47], [-9.84, 7.37, 9.46], [-8.32, 1.9, 10.1], [-5.65, 5.72, 10.49], [-8.09, 0.01, 10.47], [-8.09, 3.81, 10.47], [-10.64, 1.91, 10.55], [-8.05, 5.72, 10.89], [-6.59, 3.5, 11.62], [-6.59, 0.31, 11.62], [-9.31, 3.51, 12.06], [-9.31, 0.3, 12.06], [-10.79, 5.72, 12.77], [-7.94, 1.9, 13.14], [0.0, 0.0, 13.18], [0.0, 3.81, 13.18], [-8.39, 5.72, 13.22], [-5.54, 1.9, 13.59], [-7.02, 4.11, 14.3], [-7.02, 7.32, 14.3], [-9.75, 4.11, 14.74], [-9.75, 7.32, 14.74], [-8.27, 1.9, 15.45], [-5.67, 5.72, 15.82], [-8.17, 0.0, 15.86], [-8.17, 3.81, 15.86], [-10.66, 1.9, 15.91], [-8.07, 5.72, 16.27], [-6.59, 3.51, 16.98], [-6.59, 0.3, 16.98], [-9.31, 3.51, 17.42], [-9.31, 0.3, 17.42], [-10.79, 5.72, 18.13], [-7.94, 1.9, 18.5], [0.0, 0.0, 18.54], [0.0, 3.81, 18.54], [-8.39, 5.72, 18.59], [-5.54, 1.9, 18.95], [-7.04, 4.09, 19.68], [-7.04, 7.33, 19.68], [-9.77, 4.1, 20.14], [-9.77, 7.33, 20.14], [-8.27, 1.91, 20.87], [-5.67, 5.72, 21.22], [-8.16, -0.0, 21.19], [-8.17, 3.82, 21.19], [-10.67, 1.91, 21.21], [-8.04, 5.71, 21.6], [-6.62, 3.51, 22.43], [-6.61, 0.31, 22.42], [-9.35, 3.52, 22.87], [-9.31, 0.27, 22.84], [-10.83, 5.69, 23.5], [-7.93, 1.91, 23.7], [-10.88, 7.56, 23.83], [-10.89, 3.79, 23.89], [-8.4, 5.72, 23.79], [-5.71, 1.91, 24.64], [-7.26, 4.16, 25.13], [-7.13, 7.31, 25.14], [-7.94, 4.46, 37.91], [-10.68, 4.43, 37.92], [-1.59, 1.9, 37.73], [-9.76, 1.89, 37.72], [-0.69, 3.18, 35.59], [-10.68, 0.63, 35.59], [-8.85, 3.18, 35.64], [-9.77, 5.7, 35.64], [-7.95, 4.44, 33.35], [-10.67, 4.44, 33.35], [-1.6, 1.9, 33.35], [-9.77, 1.9, 33.35], [-0.67, 3.17, 31.05], [-10.68, 0.64, 31.07], [-8.84, 3.18, 31.07], [-9.77, 5.71, 31.09], [-7.93, 4.46, 28.77], [-10.65, 4.45, 28.82], [-1.59, 1.91, 28.82], [-9.76, 1.9, 28.77], [-0.53, 3.14, 26.48], [-10.84, 0.61, 26.41], [-8.74, 3.29, 26.59], [-9.82, 5.72, 26.76], [-0.68, 7.0, 37.91], [-3.42, 6.97, 37.92], [-5.22, 4.44, 37.73], [-2.51, 4.43, 37.72], [-4.32, 5.72, 35.59], [-3.42, 3.17, 35.59], [-1.59, 5.72, 35.64], [-2.51, 0.62, 35.64], [-0.69, 6.98, 33.35], [-3.41, 6.98, 33.35], [-5.23, 4.44, 33.35], [-2.51, 4.44, 33.35], [-4.33, 5.72, 31.09], [-3.4, 3.18, 31.07], [-1.59, 5.71, 31.1], [-2.52, 0.62, 31.08], [-0.69, 6.99, 28.84], [-3.41, 6.96, 28.84], [-5.22, 4.46, 28.83], [-2.49, 4.42, 28.81], [-4.37, 5.73, 26.68], [-3.26, 3.22, 26.48], [-1.58, 5.67, 26.63], [-2.63, 0.6, 26.69], [-4.31, 1.92, 37.91], [-7.05, 1.89, 37.92], [-8.85, 6.98, 37.73], [-6.13, 6.97, 37.72], [-7.95, 0.64, 35.59], [-7.05, 5.71, 35.59], [-5.22, 0.64, 35.64], [-6.14, 3.16, 35.64], [-4.32, 1.9, 33.35], [-7.04, 1.9, 33.35], [-8.86, 6.98, 33.35], [-6.14, 6.98, 33.35], [-7.94, 0.63, 31.05], [-7.05, 5.7, 31.08], [-5.23, 0.64, 31.08], [-6.13, 3.16, 31.06], [-4.31, 1.9, 28.76], [-7.03, 1.91, 28.77], [-8.86, 7.01, 28.83], [-6.13, 6.98, 28.81], [-8.09, 0.66, 26.56], [-7.01, 5.75, 26.44], [-5.16, 0.72, 26.56], [-6.04, 3.17, 26.57]], "largest_force_eV_per_A": 0.071}, "notes_on_the_results": {"warnings": ["The Fermi level has reached r²SCAN's own conduction band, whose carriers hold it back, so the barriers are less sure. The edges are read just behind the relaxed atoms."]}, "run_times": ["structure search with the learned potential PET-MAD and D3 (212 atoms): 334 s on 16 vCPUs (AMD EPYC).", "r²SCAN+rVV10 potentials and edges of a bulk crystal in our DFT code (20 atoms): 10 s on 16 vCPUs (AMD EPYC).", "HSE06 band edges of a bulk crystal in our DFT code (20 atoms): 12 s on 60 vCPUs (AMD EPYC).", "r²SCAN+rVV10 relaxation of a slab in our DFT code, 3 runs (72 to 212 atoms): 162 to 1,789 s each on 16 vCPUs (Intel Xeon).", "r²SCAN+rVV10 single point of a slab in our DFT code (212 atoms): 423 s on 60 vCPUs (Intel Xeon).", "r²SCAN+rVV10 single point of a slab in our DFT code, 2 runs (72 to 140 atoms): 159 to 373 s each on 16 vCPUs (Intel Xeon)."]}